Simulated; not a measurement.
{"series": "Ordered monolayers: R–PO(OH)₂ → RPO₃H* + ½ H₂; bare tetragonal W₂N(001), of the β-Mo₂N type; 3.64 molecules per nm²", "what_changes": "the tail", "about": "These values are gathered from the members' own records, and the series may have further members that aren't given here. A pair of members is compared in the methods that have both. The methods disagree on it if two put it in opposite orders, each by more than any stated margin, and it's otherwise too close to tell if one is within that margin. Signs are counted likewise. A percentage is null where the mean size is within the margin. Agreement between methods doesn't show that they're right.", "quantities": [{"quantity": "the energy of the equation, per molecule, in eV", "members": [{"member": "R = butyl", "rev-vdW-DF2": -3.77, "r²SCAN+rVV10": -4.11, "optB88-vdW": -3.97, "BEEF-vdW": -3.26}, {"member": "R = phenyl", "rev-vdW-DF2": -3.79, "r²SCAN+rVV10": -4.17, "optB88-vdW": -4.02, "BEEF-vdW": -3.25}, {"member": "R = octyl", "rev-vdW-DF2": -4.05, "r²SCAN+rVV10": -4.38, "optB88-vdW": -4.39, "BEEF-vdW": -3.52}, {"member": "R = 1H,1H,2H,2H-perfluorodecyl", "rev-vdW-DF2": -3.97, "r²SCAN+rVV10": -4.52, "optB88-vdW": -4.59, "BEEF-vdW": -3.66}, {"member": "R = dodecyl", "rev-vdW-DF2": -4.37, "r²SCAN+rVV10": -4.74, "optB88-vdW": -4.87, "BEEF-vdW": -3.64}, {"member": "R = octadecyl", "rev-vdW-DF2": -4.9, "r²SCAN+rVV10": -5.28, "optB88-vdW": -5.62, "BEEF-vdW": -4.03}], "agreement": {"margin": 0.1, "r²SCAN+rVV10 against rev-vdW-DF2": {"on_each_member's_sign": {"agree": 6, "disagree": 0}, "on_each_pair's_order": {"agree": 13, "disagree": 0, "too_close_to_tell": 2}, "mean_difference": -0.392, "mean_absolute_difference_as_percent_of_the_mean_size": 9.5, "mean_absolute_difference_in_changes_between_members_as_percent_of_their_mean_size": 16.5}, "optB88-vdW against rev-vdW-DF2": {"on_each_member's_sign": {"agree": 6, "disagree": 0}, "on_each_pair's_order": {"agree": 13, "disagree": 0, "too_close_to_tell": 2}, "mean_difference": -0.435, "mean_absolute_difference_as_percent_of_the_mean_size": 10.5, "mean_absolute_difference_in_changes_between_members_as_percent_of_their_mean_size": 52.6}, "BEEF-vdW against rev-vdW-DF2": {"on_each_member's_sign": {"agree": 6, "disagree": 0}, "on_each_pair's_order": {"agree": 12, "disagree": 0, "too_close_to_tell": 3}, "mean_difference": 0.582, "mean_absolute_difference_as_percent_of_the_mean_size": 14.0, "mean_absolute_difference_in_changes_between_members_as_percent_of_their_mean_size": 46.5}}}, {"quantity": "the change of work function, in eV"}]}